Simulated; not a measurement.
{"material": "P2/c InTaO₄(110) on Ia-3 Lu₂O₃(110)", "family": "junctions of semiconductors and insulators", "design": {"substrate": "Lu2O3", "film": "InTaO4", "fit": 1}, "method": "One abrupt interface between two stoichiometric slabs in vacuum, at 0 K, with the film strained to the substrate. Indices are on the axes of each space group's standard setting. Each crystal was relaxed beforehand in r²SCAN+rVV10 in VASP. The learned potential PET-MAD ranked its faces and endings, and with D3 chose the arrangement, and but for magnetic metals and some other magnets set the film's thinning and inner displacements and each slab's far face, which DFT holds as they are. r²SCAN+rVV10 in our DFT code (PAW, 480 eV, dipole correction) relaxed up to 6 Å on each side of the interface, and the same atoms of each slab alone, for up to three pairs of endings. The values are those of the pair with the highest work of separation less the cost of its two cuts, which is the potential's less what the bare slabs gain in DFT. Band edges are those of the unstrained bulk crystals in HSE06, plus any spin–orbit shift from r²SCAN in VASP, lined up by the atoms' potentials in each slab's middle, and followed to the interface along any field there.", "check_against_measurements": {"summary": "The valence offsets were compared with published measurements on 103 pairs, whatever face was measured, and the conduction offsets on 40, many of them derived from measured gaps. They were 0.91 and 0.93 eV off (root mean square). Half of the valence offsets were within 0.38 eV, but 19 missed by over 1 eV, and the worst by 3.9 eV. Sorted afterwards, those with a face that is said to be made neutral by a partly filled plane, or with a warning of a field, did no better than predicting no change, and those with a gap of over 6 eV were about 1.2 eV off. The work and the dipole are unchecked. About a fifth of the library was added after this comparison: most of its magnets, ordered alloys and semimetals, every crystal of over 24 atoms, and those with Pr, Nd or a noble gas.", "properties": {"valence offset": {"bar": "missed, with a mean error in a change of 0.92 eV, against a bar of 0.35 and 1.76 for predicting no change", "least_change_taken_as_resolved": "0.95 eV"}, "conduction offset": {"bar": "missed, with a mean error in a change of 0.70 eV, against a bar of 0.35 and 1.42 for predicting no change", "least_change_taken_as_resolved": "0.95 eV"}}}, "warnings": ["The 4f electrons of Lu are held in the core, as for a trivalent atom, by pslibrary's PAW files with an added f projector that was set by agreement with VASP.", "Only those faces of Lu₂O₃ that have small cells were tried, so it may have one of lower energy.", "Nothing tests how far the two crystals would react in time, or whether this interface could be grown. Other faces, endings or oxygen contents can give very different values."], "caution": "Some of these results are doubtful; see the notes after them.", "substrate": {"formula": "Lu2O3", "space_group": "Ia-3", "face": "(110)", "cells_in_the_ending": 1, "outer_planes_before_relaxing": "LuO₃, Lu₃O₂ at 0.4 Å, O at 0.6 Å, Lu₃O₃ at 2.0 Å", "on_the_relaxed_bare_face": "each element's outermost atom lies at a depth of 0.0 Å for O and 0.2 Å for Lu", "hse06_gap_eV": 5.72, "r2scan_rvv10_gap_without_spin_orbit_coupling_eV": 4.64, "spin_orbit_coupling_included": true, "bare_ionisation_energy_eV": 6.21, "bare_electron_affinity_eV": 0.5}, "film": {"formula": "InTaO4", "space_group": "P2/c", "face": "(110)", "cells_in_the_ending": 1, "outer_planes_before_relaxing": "InTaO₂, O₂ at 0.8 Å, O₂ at 2.0 Å, InTaO₂ at 2.7 Å", "on_the_relaxed_bare_face": "each element's outermost atom lies at a depth of 0.0 Å for O, 0.7 Å for In and 0.8 Å for Ta", "note": "The lattice lengths are the unstrained crystal's, and the bare levels the strained film's.", "hse06_gap_eV": 5.36, "r2scan_rvv10_gap_without_spin_orbit_coupling_eV": 4.31, "spin_orbit_coupling_included": true, "bare_ionisation_energy_eV": 8.36, "bare_electron_affinity_eV": 3.0}, "fit": "2 cells of InTaO₄(110) on 1 of Lu₂O₃(110), with [1-1-1] along [1-1-1], in 74.1 Å² and 220 atoms; the film is strained by −0.7% and −4.1% in the plane and +2.6% along its normal", "values": {"valence_offset_eV": -0.39, "conduction_offset_eV": -0.75, "work_of_separation_J_per_m2": 2.79, "shortest_distance_across_A": 1.98, "interface_dipole_eV": 1.75, "alignment": "staggered (type II), with the lower conduction edge in InTaO₄ and the higher valence edge in Lu₂O₃"}, "standard_errors": {"valence_offset_eV": 0.07, "conduction_offset_eV": 0.07, "interface_dipole_eV": 0.17}, "definitions": {"valence_offset_eV": "The film's valence edge less the substrate's.", "conduction_offset_eV": "The film's conduction edge less the substrate's.", "work_of_separation_J_per_m2": "The energy to part the interface into two relaxed slabs, with the film still strained.", "shortest_distance_across_A": "The shortest distance between an atom of the substrate and one of the film.", "interface_dipole_eV": "How far joining raises the film's levels against the substrate's, from where a common vacuum level puts them.", "standard_errors": "Rough allowances for tied endings, a field in a slab, charge in r²SCAN's bands or a semimetal's gap on the k-mesh. They aren't statistical, and leave out the method's own error."}, "search": ["the learned potential PET-MAD, with D3's dispersion, relaxed 64 placings of 2 pairs of endings, and has a work of separation of 2.70 J/m² for this one", "Lu₂O₃ ends, before relaxing and in one cell of its face, in LuO₃, Lu₃O₂ at 0.4 Å, O at 0.6 Å, Lu₃O₃ at 2.0 Å", "InTaO₄ ends, before relaxing and in one cell of its face, in InTaO₂, O₂ at 0.8 Å, O₂ at 2.0 Å, InTaO₂ at 2.7 Å"], "other_endings": ["in the same DFT with Lu₂O₃ ending in Lu₃O₃, LuO₃ at 0.4 Å, LuO₃ at 1.8 Å, Lu₃O₂ at 2.2 Å, which ranks 0.00 J/m² behind: valence offset −0.26 eV, conduction offset −0.61 eV, dipole +2.10 eV and work of separation 2.79 J/m², with a bare ionisation energy of 6.00 eV for Lu₂O₃ and Ta–O nearest across (its joined cell's furthest atom, of O, moved 0.33 Å)", "another pair of endings ties with the first, in this ranking or in the potential's alone, so its values could have come first"], "bonding": "shortest distance across 1.98 Å (Ta–O, the film's atom first); contacts within 1.17 times their covalent radii and 0.7 Å of both atoms' shortest: Ta–O 4.0 per nm² at 1.98–2.25 Å, In–O 4.0 per nm² at 2.10–2.30 Å, O–Lu 10.8 per nm² at 2.11–2.48 Å", "structure": {"cell_A": [[8.868, 0.0, 0.0], [-2.956, 8.36, 0.0], [0.0, 0.0, 50.4]], "symbols": "Lu O O O Lu Lu O O O Lu O Lu O O Lu Lu O O Lu O Lu O O O Lu Lu O O O Lu O Lu O O Lu Lu O O Lu O Lu O O O Lu Lu O O O Lu O Lu O O Lu Lu O O Lu O Lu O O O Lu Lu O O O Lu O Lu O O Lu Lu O O Lu O Lu O O O Lu Lu O O O Lu O Lu O O Lu Lu O O Lu O O O Ta In O O O O In Ta O O O O Ta In O O O O In Ta O O O O Ta In O O O O In Ta O O O O Ta In O O O O In Ta O O O O Ta In O O O O In Ta O O O O Ta In O O O O In Ta O O O O Ta In O O O O In Ta O O O O Ta In O O O O In Ta O O O O Ta In O O O O In Ta O O O O Ta In O O O O In Ta O O", "substrate_atoms": 100, "positions_from_the_learned_potential_A": [[1.67, 4.94, 7.06], [5.23, 7.74, 6.99], [4.97, 0.75, 6.99], [3.8, 4.96, 7.07], [4.21, 2.81, 7.25], [-1.71, 7.02, 7.27], [6.28, 3.16, 7.38], [1.95, 2.93, 7.33], [-0.44, 5.33, 7.16], [7.05, 1.13, 7.43], [-0.74, 8.27, 8.6], [4.24, 6.38, 8.57], [1.95, 6.17, 8.73], [-0.46, 2.19, 8.88], [-1.44, 4.14, 8.82], [1.44, 8.33, 8.9], [6.37, 6.11, 9.0], [3.9, 2.1, 9.24], [1.64, 1.95, 9.2], [6.57, 0.08, 9.26], [-1.29, 7.15, 10.56], [6.37, 3.15, 10.61], [3.95, 5.44, 10.58], [-0.45, 5.08, 10.7], [1.68, 5.51, 10.79], [7.56, 1.33, 10.77], [1.97, 3.37, 10.86], [0.81, 7.6, 10.95], [0.82, 0.75, 10.96], [4.25, 3.29, 11.01], [3.79, 8.36, 12.28], [7.19, 4.32, 12.36], [-2.25, 6.5, 12.37], [3.66, 1.77, 12.52], [4.43, 6.27, 12.6], [1.48, 2.09, 12.6], [-0.7, 2.41, 12.69], [2.25, 6.04, 12.84], [1.67, 8.22, 12.84], [5.08, 4.18, 12.92], [7.59, 0.91, 14.17], [2.12, 3.41, 14.25], [-0.83, 4.95, 14.26], [0.97, 0.82, 14.33], [-1.67, 7.04, 14.41], [4.24, 2.86, 14.41], [0.45, 7.46, 14.49], [4.94, 7.13, 14.57], [5.46, 1.05, 14.58], [1.28, 5.36, 14.65], [5.21, 4.09, 15.9], [1.28, 2.23, 15.98], [7.9, 2.05, 15.99], [2.51, 6.41, 16.14], [4.43, -0.0, 16.22], [-1.48, 4.18, 16.22], [3.4, 1.95, 16.31], [-1.98, 6.31, 16.46], [4.63, 6.13, 16.46], [0.7, 4.27, 16.54], [4.63, 3.0, 17.79], [0.45, 7.31, 17.87], [0.97, 1.23, 17.88], [5.46, 0.9, 17.95], [7.59, 1.32, 18.03], [1.67, 5.5, 18.03], [4.94, 7.54, 18.11], [6.74, 3.41, 18.19], [3.79, 4.95, 18.2], [-1.67, 7.45, 18.27], [0.84, 4.18, 19.55], [4.24, 0.14, 19.65], [3.66, 2.35, 19.63], [6.65, 5.92, 19.74], [1.47, 2.1, 19.87], [4.45, 6.26, 19.89], [2.26, 6.6, 19.97], [8.15, 1.85, 20.07], [-1.29, 4.03, 20.12], [2.13, 0.0, 20.19], [1.68, 5.11, 21.48], [5.18, 7.55, 21.48], [5.02, 0.78, 21.58], [3.93, 4.99, 21.6], [4.19, 2.85, 21.69], [-1.62, 7.02, 21.67], [6.32, 3.27, 21.81], [1.91, 2.91, 21.89], [-0.46, 5.17, 21.84], [7.17, 1.13, 21.87], [-0.59, 8.14, 23.2], [4.31, 6.28, 23.4], [2.02, 6.2, 23.37], [-0.56, 2.15, 23.51], [-1.41, 4.14, 23.54], [4.55, 0.0, 23.7], [6.47, 6.16, 23.69], [3.78, 2.16, 23.78], [1.57, 1.77, 23.77], [3.75, 8.28, 23.53], [6.48, 5.47, 43.35], [0.04, 3.07, 43.41], [-1.34, 4.08, 42.61], [4.77, 6.42, 42.7], [0.29, 7.09, 42.22], [5.34, 8.29, 42.07], [-0.62, 4.62, 40.98], [4.5, 5.4, 40.86], [-0.2, 6.6, 40.27], [8.72, 0.37, 40.34], [1.86, 6.16, 40.06], [-2.21, 6.92, 40.01], [1.52, 3.46, 39.23], [6.3, 4.16, 39.13], [5.42, 5.82, 38.9], [-0.5, 3.65, 38.89], [0.75, 0.87, 38.42], [-0.25, 5.68, 38.24], [5.95, 6.34, 37.18], [-0.95, 2.83, 37.0], [-2.67, 8.36, 36.53], [0.29, 6.23, 36.53], [-0.62, 7.87, 36.29], [1.21, 4.4, 36.24], [-0.94, 5.14, 35.38], [3.85, 5.85, 35.34], [-0.01, 3.31, 35.09], [5.9, 5.36, 35.09], [1.22, 6.71, 34.62], [6.15, 7.38, 34.44], [0.52, 3.82, 33.37], [5.45, 4.5, 33.19], [0.77, 5.85, 32.73], [-2.18, 7.9, 32.72], [2.82, 5.36, 32.48], [-1.26, 6.06, 32.43], [5.46, 6.81, 31.57], [7.29, 3.34, 31.53], [6.38, 4.97, 31.28], [0.48, 2.85, 31.28], [1.71, 0.01, 30.82], [0.73, 4.87, 30.63], [6.91, 5.48, 29.55], [0.03, 2.01, 29.37], [-1.7, 7.51, 28.93], [1.25, 5.4, 28.93], [0.34, 7.03, 28.67], [5.16, 7.77, 28.6], [0.05, 4.32, 27.73], [4.8, 4.96, 27.68], [3.94, 6.64, 27.5], [6.89, 4.51, 27.46], [2.19, 5.89, 27.05], [-1.8, 6.52, 26.82], [4.35, 7.07, 25.76], [6.34, 3.76, 25.46], [1.77, 5.12, 25.2], [-1.22, 7.06, 25.1], [0.69, 0.3, 25.11], [-0.23, 5.33, 24.84], [3.53, 1.29, 43.35], [3.0, 7.25, 43.41], [1.62, 8.26, 42.61], [1.81, 2.24, 42.7], [6.2, 2.91, 42.22], [2.38, 4.11, 42.07], [5.29, 0.44, 40.98], [1.55, 1.22, 40.86], [5.72, 2.42, 40.27], [2.81, 4.55, 40.34], [7.77, 1.98, 40.06], [3.71, 2.74, 40.01], [4.48, 7.64, 39.23], [0.39, 8.35, 39.13], [2.46, 1.64, 38.9], [2.46, 7.83, 38.89], [3.71, 5.05, 38.42], [5.66, 1.5, 38.24], [3.0, 2.15, 37.18], [2.01, 7.01, 37.0], [3.24, 4.18, 36.53], [6.2, 2.05, 36.53], [5.29, 3.69, 36.29], [7.12, 0.22, 36.24], [4.98, 0.96, 35.38], [0.9, 1.67, 35.34], [2.94, 7.49, 35.09], [2.95, 1.18, 35.09], [7.13, 2.53, 34.62], [3.2, 3.2, 34.44], [3.48, 8.0, 33.37], [2.49, 0.32, 33.19], [6.68, 1.66, 32.73], [3.73, 3.72, 32.72], [-0.13, 1.17, 32.48], [4.65, 1.88, 32.43], [2.5, 2.63, 31.57], [1.38, 7.52, 31.53], [3.43, 0.79, 31.28], [3.43, 7.03, 31.28], [4.66, 4.19, 30.82], [6.64, 0.69, 30.63], [3.96, 1.3, 29.56], [2.99, 6.13, 29.4], [4.18, 3.35, 28.99], [7.17, 1.23, 28.93], [6.23, 2.84, 28.63], [2.14, 3.56, 28.65], [5.94, 0.1, 27.82], [1.84, 0.83, 27.74], [0.99, 2.48, 27.45], [3.92, 0.34, 27.48], [8.09, 1.8, 27.02], [3.87, 2.45, 27.0], [1.48, 3.0, 25.65], [0.48, 7.84, 25.6], [7.54, 0.83, 25.23], [4.62, 2.95, 25.38], [3.77, 4.57, 24.72], [5.5, 1.23, 25.32]], "relaxed_positions_A": [[1.67, 4.94, 7.06], [5.23, 7.74, 6.99], [4.97, 0.75, 6.99], [3.8, 4.96, 7.07], [4.21, 2.81, 7.25], [-1.71, 7.02, 7.27], [6.28, 3.16, 7.38], [1.95, 2.93, 7.33], [-0.44, 5.33, 7.16], [7.05, 1.13, 7.43], [-0.74, 8.27, 8.6], [4.24, 6.38, 8.57], [1.95, 6.17, 8.73], [-0.46, 2.19, 8.88], [-1.44, 4.14, 8.82], [1.44, 8.33, 8.9], [6.37, 6.11, 9.0], [3.9, 2.1, 9.24], [1.64, 1.95, 9.2], [6.57, 0.08, 9.26], [-1.29, 7.15, 10.56], [6.37, 3.15, 10.61], [3.95, 5.44, 10.58], [-0.45, 5.08, 10.7], [1.68, 5.51, 10.79], [7.56, 1.33, 10.77], [1.97, 3.37, 10.86], [0.81, 7.6, 10.95], [0.82, 0.75, 10.96], [4.25, 3.29, 11.01], [3.79, 8.36, 12.28], [7.19, 4.32, 12.36], [-2.25, 6.5, 12.37], [3.66, 1.77, 12.52], [4.43, 6.27, 12.6], [1.48, 2.09, 12.6], [-0.7, 2.41, 12.69], [2.25, 6.04, 12.84], [1.67, 8.22, 12.84], [5.08, 4.18, 12.92], [7.59, 0.91, 14.17], [2.12, 3.41, 14.25], [-0.83, 4.95, 14.26], [0.97, 0.82, 14.33], [-1.67, 7.04, 14.41], [4.24, 2.86, 14.41], [0.45, 7.46, 14.49], [4.94, 7.13, 14.57], [5.46, 1.05, 14.58], [1.28, 5.36, 14.65], [5.21, 4.09, 15.9], [1.28, 2.23, 15.98], [7.9, 2.05, 15.99], [2.51, 6.41, 16.14], [4.43, 0.0, 16.22], [-1.48, 4.18, 16.22], [3.4, 1.95, 16.31], [-1.98, 6.31, 16.46], [4.63, 6.13, 16.46], [0.7, 4.27, 16.54], [4.63, 3.0, 17.79], [0.45, 7.31, 17.87], [0.97, 1.23, 17.88], [5.46, 0.9, 17.95], [7.59, 1.32, 18.03], [1.67, 5.5, 18.03], [4.94, 7.54, 18.11], [6.74, 3.41, 18.19], [3.79, 4.95, 18.2], [-1.67, 7.45, 18.27], [0.85, 4.18, 19.54], [4.23, 0.14, 19.62], [3.65, 2.33, 19.61], [6.64, 5.93, 19.73], [1.47, 2.09, 19.83], [4.45, 6.26, 19.85], [2.25, 6.6, 19.94], [8.17, 1.86, 20.06], [-1.28, 4.03, 20.08], [2.12, 0.01, 20.16], [1.68, 5.1, 21.43], [5.17, 7.54, 21.45], [5.02, 0.8, 21.54], [3.91, 4.99, 21.55], [4.19, 2.86, 21.64], [-1.63, 7.01, 21.62], [6.33, 3.27, 21.76], [1.92, 2.91, 21.84], [-0.45, 5.18, 21.8], [7.16, 1.14, 21.82], [-0.6, 8.15, 23.14], [4.3, 6.3, 23.32], [2.03, 6.23, 23.29], [-0.55, 2.17, 23.43], [-1.41, 4.15, 23.46], [4.55, 0.01, 23.62], [6.46, 6.15, 23.61], [3.77, 2.15, 23.71], [1.57, 1.78, 23.69], [3.74, 8.29, 23.47], [6.5, 5.48, 43.28], [0.06, 3.08, 43.34], [-1.32, 4.08, 42.54], [4.79, 6.43, 42.63], [0.3, 7.1, 42.14], [5.36, 8.3, 42.0], [-0.6, 4.63, 40.91], [4.52, 5.4, 40.79], [-0.18, 6.61, 40.2], [8.74, 0.38, 40.27], [1.88, 6.17, 39.99], [-2.19, 6.92, 39.94], [1.54, 3.47, 39.16], [6.32, 4.17, 39.06], [5.44, 5.83, 38.82], [-0.48, 3.66, 38.82], [0.77, 0.88, 38.35], [-0.23, 5.69, 38.16], [5.97, 6.34, 37.11], [-0.93, 2.84, 36.93], [-2.65, 8.37, 36.46], [0.31, 6.24, 36.46], [-0.6, 7.88, 36.21], [1.23, 4.4, 36.17], [-0.92, 5.15, 35.31], [3.87, 5.86, 35.27], [0.01, 3.31, 35.02], [5.92, 5.37, 35.02], [1.24, 6.71, 34.55], [6.17, 7.39, 34.37], [0.54, 3.83, 33.3], [5.47, 4.51, 33.12], [0.79, 5.85, 32.65], [-2.16, 7.91, 32.65], [2.84, 5.36, 32.41], [-1.24, 6.07, 32.36], [5.48, 6.82, 31.5], [7.31, 3.35, 31.46], [6.4, 4.98, 31.21], [0.5, 2.85, 31.21], [1.73, 0.02, 30.74], [0.75, 4.88, 30.56], [6.93, 5.48, 29.48], [0.05, 2.01, 29.3], [-1.68, 7.51, 28.84], [1.27, 5.41, 28.85], [0.37, 7.05, 28.6], [5.17, 7.77, 28.54], [0.07, 4.33, 27.65], [4.82, 4.96, 27.59], [3.97, 6.65, 27.42], [6.91, 4.51, 27.35], [2.21, 5.9, 26.98], [-1.79, 6.53, 26.74], [4.37, 7.07, 25.68], [6.34, 3.74, 25.37], [1.76, 5.14, 25.11], [-1.22, 7.07, 25.01], [0.7, 0.31, 25.04], [-0.24, 5.32, 24.77], [3.55, 1.3, 43.28], [3.02, 7.26, 43.34], [1.63, 8.26, 42.54], [1.83, 2.25, 42.63], [6.22, 2.92, 42.14], [2.4, 4.12, 42.0], [5.31, 0.45, 40.91], [1.57, 1.22, 40.79], [5.73, 2.43, 40.2], [2.83, 4.56, 40.27], [7.79, 1.99, 39.99], [3.73, 2.74, 39.94], [4.5, 7.65, 39.16], [0.41, 8.35, 39.06], [2.48, 1.65, 38.82], [2.48, 7.84, 38.82], [3.73, 5.06, 38.35], [5.68, 1.51, 38.16], [3.01, 2.16, 37.11], [2.03, 7.02, 36.93], [3.26, 4.19, 36.46], [6.22, 2.06, 36.46], [5.31, 3.7, 36.21], [7.14, 0.22, 36.17], [5.0, 0.97, 35.31], [0.92, 1.68, 35.27], [2.96, 7.49, 35.02], [2.97, 1.19, 35.02], [7.15, 2.53, 34.55], [3.22, 3.21, 34.37], [3.5, 8.01, 33.3], [2.51, 0.33, 33.12], [6.7, 1.67, 32.65], [3.75, 3.73, 32.65], [-0.11, 1.18, 32.41], [4.67, 1.89, 32.36], [2.52, 2.64, 31.5], [1.4, 7.53, 31.46], [3.45, 0.8, 31.21], [3.45, 7.03, 31.21], [4.68, 4.2, 30.74], [6.66, 0.7, 30.56], [3.98, 1.31, 29.5], [3.02, 6.13, 29.33], [4.2, 3.36, 28.91], [7.19, 1.24, 28.86], [6.25, 2.86, 28.56], [2.15, 3.57, 28.59], [5.96, 0.11, 27.74], [1.86, 0.84, 27.66], [1.01, 2.49, 27.37], [3.95, 0.33, 27.37], [8.1, 1.82, 26.95], [3.87, 2.45, 26.92], [1.5, 3.0, 25.57], [0.49, 7.83, 25.5], [7.54, 0.85, 25.16], [4.62, 2.96, 25.3], [3.78, 4.59, 24.64], [5.49, 1.23, 25.25]], "largest_force_eV_per_A": 0.009}, "notes_on_the_results": {"known_limit": "Where our DFT code holds a lanthanide's 4f shell in the core, it uses pslibrary's PAW files with an added f projector. That projector was set by agreement with VASP, so a repeat in VASP isn't wholly independent. "}, "run_times": ["structure search with the learned potential PET-MAD and D3 (220 atoms): 1,041 s on 16 vCPUs (AMD EPYC).", "r²SCAN+rVV10 potentials and edges of a bulk crystal in our DFT code (40 atoms): 13 s on 16 vCPUs (AMD EPYC).", "HSE06 band edges of a bulk crystal in our DFT code (40 atoms): 102 s on 60 vCPUs (AMD EPYC).", "r²SCAN+rVV10 potentials and edges of a bulk crystal in our DFT code (12 atoms): 5 s on 16 vCPUs (AMD EPYC).", "HSE06 band edges of a bulk crystal in our DFT code (12 atoms): 8 s on 16 vCPUs (AMD EPYC).", "r²SCAN+rVV10 relaxation of a slab in our DFT code, 6 runs (100 to 220 atoms): 140 to 4,104 s each on 16 vCPUs (AMD EPYC, Intel Xeon).", "r²SCAN+rVV10 single point of a slab in our DFT code, 2 runs (220 atoms): 754 to 1,128 s each on 60 vCPUs (Intel Xeon).", "r²SCAN+rVV10 single point of a slab in our DFT code, 2 runs (100 atoms): 179 to 321 s each on 16 vCPUs (AMD EPYC).", "r²SCAN+rVV10 relaxation of a slab in our DFT code (120 atoms): 87 s on 16 vCPUs (Intel Xeon).", "r²SCAN+rVV10 single point of a slab in our DFT code (120 atoms): 91 s on 16 vCPUs (Intel Xeon)."]}